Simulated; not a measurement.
{"property": "segregation of a dopant, solute or vacancy to a planar fault", "host": "SiC", "host_structure": "4H", "fault": "triple Shockley stacking fault (5,3) on (0 0 0 1)", "guest": "P on a site of Si, at a charge of +1", "series": ["Guests on sites of Si at the triple Shockley stacking fault (5,3) on (0 0 0 1) in 4H-SiC"], "definition": "A segregation energy is that of the cell with the guest at a site, less that with it at the reference, 13.5 Å from the fault's middle. A negative one means that the fault binds the guest. The fault's numbers are Zhdanov's, counted towards the Si face. The cell has a uniform background of opposite charge, and no free carriers. The record is for this charge alone, which needn't be the stable one. The fault is polar: in r²SCAN an electron's potential energy steps by −0.251 eV across it, as the height rises towards the cation face. So a positive guest lies 0.251 eV higher anywhere above the fault, until free carriers screen the step. Its energies are shifted to count from the crystal on the other side, with the repeated cell's own field taken out. Every method takes r²SCAN's step, so they agree more than they otherwise would. The perfect crystal has two unlike sites, and the reference is the lower, which is cubic. Far from the fault the hexagonal one lies 0.047 eV higher in r²SCAN, and that much of such a site's energy isn't the fault's doing.", "method": "r²SCAN in VASP 6.6.1, with plane waves and PAW, in a fixed periodic cell of 288 sites, in which the faults lie 30 Å apart and the guest 10.7 Å from its images. The learned potential PET-MAD, which knows no charge, relaxed 24 starts, with the guest or its neighbours pushed off each site. r²SCAN relaxed every atom, from each ideal site, shaken and without symmetry. It took the PAW files C, Si and P, and our own optimiser moved the atoms. Any Bader charges are critic2's, on VASP's grid, and any moments are within the PAW spheres. The plane waves had a cutoff of 500 eV, with Gaussian smearing of 0.01 eV, and energies are taken to zero width. The k-mesh was 2×2×1, shifted off Γ. Each final structure was run with and without spin, unless it had closed shells and a gap of over 0.4 eV, and the lower state kept. HSE06 and PBEsol repeated the main sites as single points on r²SCAN's structures, at 500 and 500 eV. The structures were scaled by 1.001 for PBEsol, which brings the pure host to that functional's own volume. HSE06 began from r²SCAN's spin, at the one k-point (¼, ¼, ¼) and with a coarser grid for the orbitals, and its energies add r²SCAN's change from those to its own mesh and grid. There is no spin–orbit coupling, and no vibration or temperature. Neighbours are listed out to 2.30 Å, or to 1.22 times the nearest one's distance if that is more. The clean fault's and the perfect crystal's values are from smaller cells, with their own meshes and cutoffs. VASP's warning BRMIX is harmless where it comes from starting a charged cell with neutral atoms' densities.", "known_errors": "No segregation energy has been checked against a measurement. Wider or longer cells moved ten guests' energies by 0.003 eV (3%) on average, and at most by 0.019. A search with about three times the starts, and harder shakes, changed one of 32 cases drawn at random by over 0.01 eV: an interstitial H, by 0.08. None of those guests had a lone pair. Any checks and tests that are quoted were made in another program, our DFT code, on like cells. On 33 cases in semiconductors, the two programs' segregation energies differed on average by 0.005 eV (2%) in r²SCAN and 0.004 (2%) in HSE06, and at most by 0.04 of 1.5 eV.", "segregation_energy_on_the_site_nearest_the_fault's_middle_eV": {"r2SCAN": 0.164, "HSE06": 0.165, "PBEsol": 0.162}, "agreement": "The methods agree on the sign. They span 0.003, or 2% of their mean size.", "lowest_site_near_the_fault": {"height_ang": -3.46, "segregation_energy_eV": {"r2SCAN": 0.097, "HSE06": 0.097, "PBEsol": 0.096}}, "sites": [{"height_ang": -0.95, "segregation_energy_eV": {"r2SCAN": 0.164, "HSE06": 0.165, "PBEsol": 0.162}, "r2SCAN": {"without_the_guest": {"stacking": "cubic", "neighbours_ang": "4 C at 1.884"}, "neighbours_ang": "4 C at 1.818", "move_off_the_site_ang": 0.0, "bader_charge_e": 2.1, "gap_on_a_mesh_that_misses_the_band_edges_eV": 2.01}}, {"height_ang": 1.57, "segregation_energy_eV": {"r2SCAN": 0.236, "HSE06": 0.24, "PBEsol": 0.235}, "r2SCAN": {"without_the_guest": {"stacking": "hexagonal", "neighbours_ang": "3 C at 1.885, 1 C at 1.893"}, "neighbours_ang": "3 C at 1.819, 1 C at 1.828", "move_off_the_site_ang": 0.0, "bader_charge_e": 2.0, "gap_on_a_mesh_that_misses_the_band_edges_eV": 2.08}}, {"height_ang": -3.46, "segregation_energy_eV": {"r2SCAN": 0.097, "HSE06": 0.097, "PBEsol": 0.096}, "r2SCAN": {"without_the_guest": {"stacking": "cubic", "neighbours_ang": "3 C at 1.883, 1 C at 1.888"}, "neighbours_ang": "4 C at 1.819", "move_off_the_site_ang": 0.0, "bader_charge_e": 2.1, "gap_on_a_mesh_that_misses_the_band_edges_eV": 2.01}}, {"height_ang": 4.09, "segregation_energy_eV": {"r2SCAN": 0.187}, "r2SCAN": {"without_the_guest": {"stacking": "cubic", "neighbours_ang": "4 C at 1.884"}, "neighbours_ang": "4 C at 1.817", "move_off_the_site_ang": 0.0, "bader_charge_e": 2.2, "gap_on_a_mesh_that_misses_the_band_edges_eV": 2.19}}, {"height_ang": -13.53, "role": "the reference", "stands_at_eV": 0.0, "r2SCAN": {"without_the_guest": {"stacking": "cubic", "neighbours_ang": "4 C at 1.884"}, "neighbours_ang": "4 C at 1.817", "move_off_the_site_ang": 0.0, "bader_charge_e": 2.1, "gap_on_a_mesh_that_misses_the_band_edges_eV": 2.43}}, {"height_ang": 14.15, "segregation_energy_eV": {"r2SCAN": 0.298}, "r2SCAN": {"without_the_guest": {"stacking": "hexagonal", "neighbours_ang": "3 C at 1.885, 1 C at 1.892"}, "neighbours_ang": "3 C at 1.820, 1 C at 1.829", "move_off_the_site_ang": 0.0, "bader_charge_e": 2.1, "gap_on_a_mesh_that_misses_the_band_edges_eV": 2.47}}], "clean_fault_r2SCAN": {"energy_mJ_per_m2": -3.8, "expansion_along_the_normal_ang": -0.014, "volume_for_each_site_ang3": 10.31}, "perfect_crystal_r2SCAN": {"space_group": "P6_3mc (186)", "unstrained_cell_to_which_the_indices_refer": {"a_ang": 3.076, "b_ang": 3.076, "c_ang": 10.071, "alpha": 90.0, "beta": 90.0, "gamma": 120.0}, "bulk_modulus_at_fixed_shape_and_sites_GPa": 228, "unstrained_gap_on_its_own_denser_mesh_eV": 2.61}, "structures_r2SCAN": {"about": "The atoms are those nearest the guest, in Å from it, with z along the fault's normal.", "cell_ang": [[9.228, -5.328, 0.0], [0.0, 10.655, 0.0], [-1.538, -0.888, 30.199]], "at_a_height_of_-0.95_ang": ["P 0.000 0.000 0.000", "C -1.485 -0.857 -0.606", "C 0.000 1.715 -0.606", "C 1.485 -0.857 -0.606", "C 0.001 0.000 1.819", "Si -1.526 -2.676 0.010", "Si -3.080 0.016 0.010", "Si 1.554 2.660 0.010", "Si 3.081 0.016 0.010", "Si 1.527 -2.676 0.010", "Si -1.554 2.660 0.010", "Si 0.000 1.764 -2.533", "Si 1.527 -0.882 -2.533", "Si -1.528 -0.882 -2.533", "Si -1.552 0.896 2.514", "Si 0.001 -1.792 2.514", "Si 1.553 0.897 2.513"], "at_the_reference": ["P 0.000 0.000 0.000", "C 0.000 0.000 1.817", "C -1.483 0.856 -0.607", "C 0.000 -1.713 -0.607", "C 1.483 0.856 -0.607", "Si 1.527 2.676 0.008", "Si 3.081 -0.015 0.008", "Si -1.554 -2.660 0.008", "Si 1.554 -2.660 0.008", "Si -3.081 -0.016 0.008", "Si -1.527 2.676 0.008", "Si -1.552 -0.896 2.513", "Si 0.000 1.792 2.512", "Si 1.552 -0.896 2.512", "Si -1.530 0.883 -2.538", "Si 0.000 -1.766 -2.538", "Si 1.529 0.883 -2.538", "C 0.000 0.000 -3.161"]}, "run_times": ["r²SCAN relaxation of the perfect crystal, in VASP (8 atoms): 614 s on 16 vCPUs (AMD EPYC).", "r²SCAN relaxation of a fault, with single points of it and of the perfect crystal, in VASP, 2 runs (24 to 48 atoms): 585 to 2,014 s each on 32 vCPUs (AMD EPYC, Intel Xeon).", "a search of a guest's sites and forms on the learned potential PET-MAD (288 atoms): 176 s on 16 vCPUs (AMD EPYC).", "r²SCAN runs of the wide cell without a guest, in VASP, 2 runs (288 atoms): 972 to 6,563 s each on 32 vCPUs (AMD EPYC, Intel Xeon).", "r²SCAN relaxation and single point of a guest at one site, in VASP, 6 runs (288 atoms): 4,866 to 7,782 s each on 32 vCPUs (AMD EPYC).", "HSE06 single points on r²SCAN's structures, in VASP, 4 runs (288 atoms): 2,473 to 3,130 s each on 32 vCPUs (AMD EPYC, Intel Xeon).", "PBEsol search for the perfect crystal's volume, in VASP (8 atoms): 41 s on 16 vCPUs (AMD EPYC).", "PBEsol single points on r²SCAN's structures, in VASP, 4 runs (288 atoms): 343 to 490 s each on 32 vCPUs (AMD EPYC)."]}